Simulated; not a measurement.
{"material": "amorphous Si₅₆La₂₉Mg₁₅ oxynitride with 34% N", "family": "silicate, aluminate and oxynitride glasses", "design": {"Al": 0, "Mg": 15, "Sr": 0, "La": 29, "Y": 0, "Sc": 0, "Ta": 0, "Ti": 0, "nitrogen": 34}, "nominal_atomic_percent": {"Si": 22.79, "La": 11.8, "Mg": 6.1, "O": 39.14, "N": 20.16}, "method": "One small cell of this glass, which a learned potential quenched from the melt. r²SCAN in the DFT code relaxed the atoms without spin, in a cell whose volume the potential had set, and HSE06 was run on the result. A gap lies between a cell's highest filled and lowest empty levels at Γ, so tail and defect states count. The formation energy is from the elements' crystals and O₂ and N₂ molecules, with no correction. The quench is many orders of magnitude faster than any real melt's, and the glass has no hydrogen or pores, so a deposited film may be denser or lighter. This composition may crystallise, unmix or lose nitrogen when it is really melted.", "check_against_measurements": "None of these values has been checked against measurements.", "atoms_in_the_cell": {"La": 10, "Mg": 5, "N": 16, "O": 32, "Si": 18}, "shows_crystalline_order": false, "formation_energy_ev_per_atom": -2.506, "r2scan_gap_ev": 3.398, "hse06_gap_ev": 4.344, "relaxation": {"converged": true, "steps": 7, "energy_change_ev": -0.187, "largest_force_left_ev_per_angstrom": 0.038}, "structure_from_the_learned_potential": {"cubic_cell_side_angstrom": 10.312, "positions_angstrom": {"La": [[0.057, 4.001, 5.012], [1.42, 7.462, 2.086], [6.916, 1.645, 8.667], [3.619, 1.475, 10.304], [9.304, 9.484, 6.835], [1.415, 5.489, 9.005], [6.492, 4.965, 2.726], [5.281, 10.179, 6.029], [5.856, 8.43, 1.967], [6.916, 6.683, 8.44]], "Mg": [[8.628, 10.106, 3.045], [4.727, 3.148, 4.538], [1.959, 4.305, 1.9], [0.87, 10.156, 10.129], [9.154, 5.311, 0.751]], "N": [[3.334, 6.934, 5.444], [7.673, 4.034, 7.509], [5.084, 8.092, 9.742], [4.482, 5.133, 4.078], [9.034, 2.799, 9.796], [6.118, 7.443, 4.275], [6.912, 0.884, 3.764], [3.459, 0.368, 4.404], [7.414, 0.805, 6.467], [9.73, 1.216, 1.85], [0.21, 3.432, 7.821], [2.424, 4.103, 5.699], [5.001, 0.333, 8.517], [8.193, 5.585, 4.949], [4.839, 0.403, 1.894], [5.832, 5.677, 6.451]], "O": [[7.703, 7.855, 6.505], [5.365, 2.905, 2.676], [6.733, 3.296, 5.093], [2.704, 6.889, 0.224], [3.406, 8.611, 2.55], [9.231, 5.528, 9.084], [8.524, 3.845, 1.901], [1.392, 7.17, 7.452], [1.29, 2.896, 3.051], [2.738, 9.657, 9.65], [7.883, 9.386, 1.35], [1.738, 5.553, 3.571], [4.445, 2.24, 6.237], [10.057, 0.581, 8.52], [9.109, 2.209, 4.834], [5.117, 6.188, 1.269], [8.013, 6.902, 0.814], [4.439, 5.629, 9.058], [8.764, 8.371, 4.195], [8.315, 8.603, 9.06], [1.652, 9.225, 5.947], [3.749, 8.596, 7.398], [5.402, 3.153, 9.59], [1.346, 1.832, 9.953], [1.957, 1.528, 6.418], [2.101, 0.542, 1.984], [0.757, 0.516, 4.163], [7.151, 1.742, 1.124], [3.145, 3.424, 8.205], [10.271, 8.539, 0.548], [0.7, 5.474, 0.995], [3.138, 3.999, 0.332]], "Si": [[2.006, 0.374, 5.233], [2.993, 2.843, 6.645], [2.913, 5.389, 4.715], [9.035, 4.024, 8.443], [4.141, 4.078, 9.364], [4.146, 9.245, 8.908], [7.745, 7.287, 4.936], [8.7, 2.378, 1.167], [4.277, 6.74, 10.306], [0.14, 2.125, 8.929], [6.079, 1.467, 2.394], [2.501, 7.906, 6.564], [8.644, 8.372, 0.328], [7.58, 1.783, 5.083], [0.824, 1.396, 2.729], [5.026, 6.406, 5.158], [7.137, 4.675, 6.036], [3.468, 10.219, 2.785]]}}, "structure_relaxed_by_dft": {"cubic_cell_side_angstrom": 10.312, "positions_angstrom": {"La": [[0.066, 3.99, 5.102], [1.436, 7.477, 2.146], [6.889, 1.705, 8.637], [3.613, 1.441, 10.303], [9.283, 9.523, 6.779], [1.395, 5.515, 9.031], [6.503, 4.968, 2.727], [5.361, 10.128, 5.975], [5.851, 8.41, 1.916], [6.913, 6.691, 8.416]], "Mg": [[8.601, 10.127, 3.047], [4.772, 3.14, 4.551], [1.943, 4.293, 1.926], [0.875, 10.113, 10.064], [9.16, 5.311, 0.779]], "N": [[3.341, 6.925, 5.424], [7.671, 4.068, 7.519], [5.073, 8.069, 9.73], [4.485, 5.124, 4.084], [9.026, 2.791, 9.802], [6.132, 7.449, 4.236], [6.893, 0.899, 3.785], [3.478, 0.38, 4.396], [7.46, 0.83, 6.462], [9.704, 1.23, 1.888], [0.185, 3.448, 7.831], [2.428, 4.099, 5.703], [5.027, 0.311, 8.512], [8.232, 5.658, 4.996], [4.846, 0.391, 1.89], [5.838, 5.713, 6.44]], "O": [[7.572, 7.98, 6.506], [5.35, 2.902, 2.685], [6.792, 3.34, 5.065], [2.7, 6.889, 0.283], [3.425, 8.599, 2.571], [9.221, 5.518, 9.128], [8.477, 3.851, 1.884], [1.404, 7.16, 7.424], [1.339, 2.854, 3.046], [2.74, 9.63, 9.596], [7.881, 9.384, 1.352], [1.72, 5.548, 3.598], [4.487, 2.269, 6.243], [10.025, 0.583, 8.501], [9.154, 2.177, 4.83], [5.166, 6.127, 1.171], [8.049, 6.904, 0.899], [4.301, 5.632, 8.991], [8.766, 8.453, 4.276], [8.365, 8.539, 9.085], [1.658, 9.225, 5.944], [3.786, 8.572, 7.359], [5.361, 3.191, 9.616], [1.332, 1.797, 9.942], [1.982, 1.521, 6.396], [2.089, 0.487, 1.975], [0.758, 0.473, 4.152], [7.131, 1.73, 1.126], [3.117, 3.361, 8.207], [10.282, 8.559, 0.613], [0.693, 5.491, 1.044], [3.074, 3.996, 0.319]], "Si": [[2.026, 0.364, 5.216], [3.02, 2.831, 6.628], [2.918, 5.372, 4.715], [9.022, 4.032, 8.468], [4.077, 4.068, 9.355], [4.157, 9.225, 8.868], [7.728, 7.344, 4.952], [8.674, 2.374, 1.172], [4.257, 6.716, 10.278], [0.125, 2.119, 8.927], [6.069, 1.471, 2.405], [2.518, 7.905, 6.546], [8.667, 8.36, 0.365], [7.61, 1.806, 5.069], [0.829, 1.369, 2.723], [5.035, 6.427, 5.125], [7.151, 4.715, 6.037], [3.481, 10.211, 2.791]]}}, "run_times": ["a learned potential's quench at 7 K/ps in LAMMPS, 4 melts to a run, 4 runs (398 to 403 atoms): 4,388 to 4,665 s each on 4 vCPUs (AMD EPYC).", "a learned potential's quench of 6 small cells in LAMMPS (81 atoms): 245 s on 4 vCPUs (AMD EPYC).", "r²SCAN relaxation, 6 runs (81 atoms): 33 to 94 s each on 16 vCPUs (AMD EPYC, Intel Xeon).", "r²SCAN single point, 6 runs (81 atoms): 5 to 16 s each on 16 vCPUs (AMD EPYC, Intel Xeon).", "HSE06 single point, 6 runs (81 atoms): 12 to 20 s each on 16 vCPUs (AMD EPYC, Intel Xeon)."]}